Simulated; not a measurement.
{"material": "P-6m2 NbN(10-10) on Pa-3 RuS₂(100)", "family": "metals on semiconductors and insulators", "design": {"substrate": "RuS2", "film": "NbN P-6m2", "fit": 1}, "method": "One abrupt interface between two stoichiometric slabs in vacuum, at 0 K, with the film strained to the substrate. Indices are on the axes of each space group's standard setting. Each crystal was relaxed beforehand in r²SCAN+rVV10 in VASP. The learned potential PET-MAD ranked its faces and endings, and with D3 chose the arrangement, and but for magnetic metals and some other magnets set the film's thinning and inner displacements and each slab's far face, which DFT holds as they are. r²SCAN+rVV10 in our DFT code (PAW, 480 eV, dipole correction) relaxed up to 6 Å on each side of the interface, and the same atoms of each slab alone, for up to three pairs of endings. The values are those of the pair with the highest work of separation less the cost of its two cuts, which is the potential's less what the bare slabs gain in DFT. Band edges are those of the unstrained bulk crystals in HSE06, plus any spin–orbit shift from r²SCAN in VASP, lined up by the atoms' potentials in each slab's middle, and followed to the interface along any field there.", "check_against_measurements": {"summary": "The barriers were compared with published measurements on 249 pairs, whatever face was measured and with a pair's two barriers related by its measured gap, and were 0.45 eV off for electrons and 0.53 for holes (root mean square), with the largest misses on wide gaps. Their differences between two substrates under one metal beat predicting none, though for electrons only narrowly without the gaps of over 5 eV, but those between two metals on one substrate didn't: they were 0.44 eV off against 0.38, though 70% of those measured at 0.2 eV or more had the right sign. The works were compared with those of 62 pairs, mostly from liquid drops on ceramics or glass and then raised by 28% (the median by which the solid metals' calculated surface energies exceed their liquids' measured surface tensions), and were 0.76 J/m² too high on average, most of all on nitrides, SiC and diamond, and their differences were worse than predicting none (1.04 against 0.54 J/m²). The dipole is unchecked. Where two metals' barriers were calculated to differ by 0.65 eV or more, the measured difference was typically a third of that, so a ranking of metals is the calculation's, and may not hold in real contacts. The 25 electron barriers that were calculated at 0.6 eV or less, with 1.5 eV or more for holes, were 0.5 eV too low on average. About a fifth of the library was added after this comparison: most of its magnets, ordered alloys and semimetals, every crystal of over 24 atoms, and those with Pr, Nd or a noble gas. Eleven electron barriers with those metals, seven of them Cr's, were then 0.77 eV off, or 0.43 without Cr on BN, which was 2.2 eV too low. Three more were stopped unfinished.", "properties": {"electron barrier": {"bar": "missed, with an error in a change of substrate of 0.63 eV, against a bar of 0.40 and 1.31 for predicting no change", "least_change_taken_as_resolved": "0.65 eV"}, "hole barrier": {"bar": "missed, with an error in a change of substrate of 0.80 eV, against a bar of 0.40 and 1.71 for predicting no change", "least_change_taken_as_resolved": "0.8 eV"}}, "failed": {"a barrier's change between two metals on one substrate": "an error of 0.44 eV, against a bar of 0.40 and 0.38 for predicting no change", "work of separation": "an error in a change of 1.04 J/m², against a bar of 0.45 and 0.54 for predicting no change"}}, "warnings": ["Nothing tests how far the two crystals would react in time, or whether this interface could be grown. Other faces, endings or oxygen contents can give very different values."], "caution": "Some of these results are doubtful; see the notes after them.", "substrate": {"formula": "RuS2", "space_group": "Pa-3", "lattice_lengths_A": [5.618, 5.618, 5.618], "face": "(100)", "cells_in_the_ending": 1, "outer_planes_before_relaxing": "S₂, Ru₂ at 0.6 Å, S₂ at 1.3 Å, S₂ at 2.8 Å", "on_the_relaxed_bare_face": "each element's outermost atom lies at a depth of 0.0 Å for S and 0.7 Å for Ru", "hse06_gap_eV": 1.75, "r2scan_rvv10_gap_without_spin_orbit_coupling_eV": 0.89, "spin_orbit_coupling_included": true, "bare_ionisation_energy_eV": 6.11, "bare_electron_affinity_eV": 4.36}, "film": {"formula": "NbN", "space_group": "P-6m2", "lattice_lengths_A": [2.948, 2.948, 2.873], "face": "(10-10)", "cells_in_the_ending": 1, "outer_planes_before_relaxing": "N, Nb at 0.9 Å, N at 2.6 Å", "on_the_relaxed_bare_face": "each element's outermost atom lies at a depth of 0.0 Å for N and 0.6 Å for Nb", "note": "The lattice lengths are the unstrained crystal's, and the bare levels the strained film's.", "bare_work_function_eV": 5.43}, "fit": "4 cells of NbN(10-10) on 1 of RuS₂(100), with [1-210] along [010], in 31.6 Å² and 88 atoms; the film is strained by −2.2% and −4.7% in the plane and +2.0% along its normal", "values": {"electron_barrier_eV": 0.52, "hole_barrier_eV": 1.23, "work_of_separation_J_per_m2": 0.64, "shortest_distance_across_A": 2.8, "interface_dipole_eV": 0.55}, "standard_errors": {}, "definitions": {"electron_barrier_eV": "The substrate's conduction edge less the Fermi level.", "hole_barrier_eV": "The Fermi level less the substrate's valence edge.", "work_of_separation_J_per_m2": "The energy to part the interface into two relaxed slabs, with the film still strained.", "shortest_distance_across_A": "The shortest distance between an atom of the substrate and one of the film.", "interface_dipole_eV": "How far joining raises the film's levels against the substrate's, from where a common vacuum level puts them."}, "search": ["the learned potential PET-MAD, with D3's dispersion, relaxed 32 placings, and has a work of separation of 0.64 J/m² for this one", "RuS₂ ends, before relaxing and in one cell of its face, in S₂, Ru₂ at 0.6 Å, S₂ at 1.3 Å, S₂ at 2.8 Å", "NbN ends, before relaxing and in one cell of its face, in N, Nb at 0.9 Å, N at 2.6 Å"], "other_endings": [], "bonding": "shortest distance across 2.80 Å (N–S, the film's atom first); contacts within 1.17 times their covalent radii and 0.7 Å of both atoms' shortest: Nb–S 6.3 per nm² at 3.00 Å", "structure": {"cell_A": [[5.618, 0.0, 0.0], [0.0, 5.618, 0.0], [0.0, 0.0, 48.0]], "symbols": "S S Ru Ru S S S S Ru Ru S S S S Ru Ru S S S S Ru Ru S S S S Ru Ru S S S S Ru Ru S S S S Ru Ru S S S S Ru Ru S S Nb N Nb N Nb N Nb N Nb N Nb N Nb N Nb N Nb N Nb N Nb N Nb N Nb N Nb N Nb N Nb N Nb N Nb N Nb N Nb N", "substrate_atoms": 48, "positions_from_the_learned_potential_A": [[3.44, 3.38, 6.84], [4.99, 0.56, 6.83], [5.59, 2.7, 7.53], [2.85, 5.5, 7.53], [2.18, 2.1, 8.04], [0.63, 4.91, 8.04], [3.43, 4.97, 9.61], [5.0, 2.16, 9.6], [5.61, 5.61, 10.25], [2.82, 2.8, 10.25], [2.17, 0.63, 10.89], [0.64, 3.44, 10.88], [3.44, 3.44, 12.43], [4.99, 0.63, 12.43], [0.0, 2.81, 13.06], [2.81, 0.0, 13.06], [2.18, 2.18, 13.69], [0.63, 4.99, 13.69], [3.44, 4.99, 15.24], [4.99, 2.18, 15.24], [0.0, 0.0, 15.87], [2.81, 2.81, 15.87], [2.18, 0.63, 16.5], [0.63, 3.44, 16.5], [3.44, 3.44, 18.05], [4.99, 0.63, 18.05], [0.0, 2.81, 18.68], [2.81, 0.0, 18.68], [2.18, 2.18, 19.3], [0.63, 4.99, 19.3], [3.44, 4.99, 20.86], [4.99, 2.18, 20.86], [0.0, 0.0, 21.48], [2.81, 2.81, 21.48], [2.18, 0.63, 22.11], [0.63, 3.44, 22.11], [3.44, 3.44, 23.66], [4.98, 0.63, 23.66], [0.01, 2.81, 24.3], [2.8, 0.0, 24.3], [2.17, 2.17, 24.92], [0.63, 4.97, 24.92], [3.45, 4.93, 26.51], [4.98, 2.12, 26.51], [0.05, 5.52, 26.99], [2.76, 2.72, 26.99], [2.19, 0.59, 27.66], [0.62, 3.4, 27.66], [2.8, 3.17, 41.17], [1.4, 1.77, 40.25], [1.4, 3.17, 38.56], [5.61, 1.76, 37.67], [2.81, 3.17, 35.95], [1.4, 1.76, 35.07], [1.4, 3.17, 33.35], [5.61, 1.77, 32.46], [5.62, 3.17, 30.68], [1.4, 1.76, 30.09], [5.61, 3.17, 41.17], [4.21, 1.77, 40.25], [4.21, 3.17, 38.56], [2.8, 1.76, 37.67], [5.61, 3.17, 35.95], [4.21, 1.76, 35.07], [4.21, 3.17, 33.35], [2.81, 1.76, 32.46], [2.81, 3.17, 30.72], [4.21, 1.77, 30.02], [2.8, 0.36, 41.17], [1.4, 4.57, 40.25], [1.4, 0.36, 38.56], [5.61, 4.57, 37.67], [2.81, 0.36, 35.95], [1.4, 4.57, 35.07], [1.4, 0.36, 33.35], [5.61, 4.57, 32.46], [5.61, 0.36, 30.73], [1.4, 4.57, 30.09], [5.61, 0.36, 41.17], [4.21, 4.57, 40.25], [4.21, 0.36, 38.56], [2.8, 4.57, 37.67], [5.61, 0.36, 35.95], [4.21, 4.57, 35.07], [4.21, 0.36, 33.35], [2.81, 4.58, 32.46], [2.8, 0.36, 30.68], [4.21, 4.58, 30.02]], "relaxed_positions_A": [[3.44, 3.38, 6.84], [4.99, 0.56, 6.83], [5.59, 2.7, 7.53], [2.85, 5.5, 7.53], [2.18, 2.1, 8.04], [0.63, 4.91, 8.04], [3.43, 4.97, 9.61], [5.0, 2.16, 9.6], [5.61, 5.61, 10.25], [2.82, 2.8, 10.25], [2.17, 0.63, 10.89], [0.64, 3.44, 10.88], [3.44, 3.44, 12.43], [4.99, 0.63, 12.43], [0.0, 2.81, 13.06], [2.81, 0.0, 13.06], [2.18, 2.18, 13.69], [0.63, 4.99, 13.69], [3.44, 4.99, 15.24], [4.99, 2.18, 15.24], [0.0, 0.0, 15.87], [2.81, 2.81, 15.87], [2.18, 0.63, 16.5], [0.63, 3.44, 16.5], [3.44, 3.44, 18.05], [4.99, 0.63, 18.05], [0.0, 2.81, 18.68], [2.81, 0.0, 18.68], [2.18, 2.18, 19.3], [0.63, 4.99, 19.3], [3.44, 4.99, 20.86], [4.99, 2.18, 20.86], [0.0, 0.0, 21.48], [2.81, 2.81, 21.48], [2.18, 0.63, 22.11], [0.63, 3.44, 22.11], [3.45, 3.43, 23.66], [4.98, 0.62, 23.66], [0.0, 2.8, 24.29], [2.81, -0.01, 24.29], [2.17, 2.16, 24.94], [0.64, 4.96, 24.94], [3.44, 4.91, 26.48], [4.99, 2.1, 26.48], [0.02, 5.5, 27.01], [2.79, 2.69, 27.01], [2.21, 0.57, 27.68], [0.6, 3.38, 27.68], [2.8, 3.2, 41.14], [1.4, 1.79, 40.22], [1.4, 3.19, 38.53], [5.61, 1.79, 37.64], [2.8, 3.19, 35.92], [1.4, 1.79, 35.03], [1.4, 3.19, 33.31], [5.61, 1.79, 32.43], [5.62, 3.19, 30.61], [1.4, 1.79, 30.07], [5.61, 3.2, 41.14], [4.21, 1.79, 40.22], [4.21, 3.19, 38.53], [2.8, 1.79, 37.64], [5.61, 3.19, 35.92], [4.21, 1.79, 35.03], [4.21, 3.19, 33.31], [2.81, 1.79, 32.43], [2.81, 3.19, 30.69], [4.21, 1.8, 29.97], [2.8, 0.39, 41.14], [1.4, 4.6, 40.22], [1.4, 0.38, 38.53], [5.61, 4.6, 37.64], [2.8, 0.38, 35.92], [1.4, 4.6, 35.03], [1.4, 0.38, 33.31], [5.61, 4.6, 32.43], [5.61, 0.38, 30.69], [1.41, 4.6, 30.07], [5.61, 0.39, 41.14], [4.21, 4.6, 40.22], [4.21, 0.38, 38.53], [2.8, 4.6, 37.64], [5.61, 0.38, 35.92], [4.21, 4.6, 35.03], [4.21, 0.38, 33.31], [2.81, 4.59, 32.43], [2.81, 0.38, 30.61], [4.22, 4.61, 29.97]], "largest_force_eV_per_A": 0.04}, "notes_on_the_results": {"known_limit": "Against measurements of liquid metals on crystals with a gap, this method's works of separation did worse than predicting no change. They are those of ideal, clean faces, and can be many times the measured ones, above all on diamond, SiC and nitrides. "}, "run_times": ["structure search with the learned potential PET-MAD and D3 (88 atoms): 225 s on 16 vCPUs (AMD EPYC).", "r²SCAN+rVV10 potentials and edges of a bulk crystal in our DFT code (12 atoms): 5 s on 16 vCPUs (AMD EPYC).", "HSE06 band edges of a bulk crystal in our DFT code (12 atoms): 9 s on 16 vCPUs (AMD EPYC).", "r²SCAN+rVV10 relaxation of a slab in our DFT code, 3 runs (40 to 88 atoms): 34 to 307 s each on 16 vCPUs (AMD EPYC).", "r²SCAN+rVV10 single point of a slab in our DFT code, 3 runs (40 to 88 atoms): 29 to 417 s each on 16 vCPUs (AMD EPYC, Intel Xeon)."]}